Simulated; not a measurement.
{"series": "Diffusion of the Si interstitial along grain boundaries of NiSi2 (fluorite)", "what_changes": "the boundary", "about": "These values are gathered from the members' own records, and the series may have further members that aren't given here. A pair of members is compared in the methods that have both. The methods disagree on it if two put it in opposite orders, each by more than any stated margin, and it's otherwise too close to tell if one is within that margin. Signs are counted likewise. A percentage is null where the mean size is within the margin. Agreement between methods doesn't show that they're right.", "quantities": [{"quantity": "migration barrier in the easiest direction, in eV", "methods_and_checks": ["r²SCAN forms and saddles in the DFT code, from a learned potential's search, with the other methods as single points on those structures, scaled to their own lattices. They're at 0 K, with one defect in a small periodic cell. Each migration barrier counts from the lowest state in its own cell, so a boundary that binds the mover can have a higher one than the crystal and still carry more. A migration barrier leaves out the cost of forming the defect. Antisites weren't sought beside a guest, while one of the host's own defects stands for any small group that was found with that atom less or more. Too few measurements could be compared to pass or fail our migration barriers in conducting compounds. The mean error of r²SCAN was 1.56 eV for 3 loosely measured activation energies of guests in films of TiN (205% of their size, with all of ours too high). Such measurements disagree widely, and a film may have open gaps between its grains. "], "members": [{"member": "Σ3 (111)[1-10] symmetric tilt boundary", "note": "In the perfect crystal its lowest form is Si on Ni and what that has displaced, which in r²SCAN is 0.61 eV under the lowest listed one with no antisite.", "r²SCAN": 1.05, "PBEsol": 0.76, "RPBE": 0.75}, {"member": "Σ11 (113)[1-10] symmetric tilt boundary", "note": "In the perfect crystal its lowest form is Si on Ni and what that has displaced, which in r²SCAN is 0.61 eV under the lowest listed one with no antisite.", "r²SCAN": 1.2, "PBEsol": 1.32, "RPBE": 1.07}, {"member": "Σ5 (310)[001] symmetric tilt boundary", "note": "At the boundary its lowest form is Si on Ni and what that has displaced, which in r²SCAN is 0.69 eV under the lowest listed one with no antisite. In the perfect crystal its lowest form is Si on Ni and what that has displaced, which in r²SCAN is 0.61 eV under the lowest listed one with no antisite. For the Si interstitial, at the boundary: its lowest form has an atom on another element's site, and might come apart.", "r²SCAN": 1.19, "PBEsol": 0.91, "RPBE": 1.0}, {"member": "Σ5 (210)[001] symmetric tilt boundary", "note": "In the perfect crystal its lowest form is Si on Ni and what that has displaced, which in r²SCAN is 0.61 eV under the lowest listed one with no antisite.", "r²SCAN": 0.56, "PBEsol": 0.52, "RPBE": 0.49}], "agreement": {"margin": 0.05, "all methods": {"on_each_member's_sign": {"agree": 4, "disagree": 0}, "on_each_pair's_order": {"agree": 5, "disagree": 0, "too_close_to_tell": 1}}, "PBEsol against r²SCAN": {"on_each_member's_sign": {"agree": 4, "disagree": 0}, "on_each_pair's_order": {"agree": 5, "disagree": 0, "too_close_to_tell": 1}, "mean_difference": -0.122, "mean_absolute_difference_as_percent_of_the_mean_size": 18.3, "mean_absolute_difference_in_changes_between_members_as_percent_of_their_mean_size": 71.4}, "RPBE against r²SCAN": {"on_each_member's_sign": {"agree": 4, "disagree": 0}, "on_each_pair's_order": {"agree": 5, "disagree": 0, "too_close_to_tell": 1}, "mean_difference": -0.172, "mean_absolute_difference_as_percent_of_the_mean_size": 17.2, "mean_absolute_difference_in_changes_between_members_as_percent_of_their_mean_size": 36.4}}}, {"quantity": "segregation energy of the lowest state, in eV (negative where it's bound)", "methods_and_checks": ["r²SCAN forms and saddles in the DFT code, from a learned potential's search, with the other methods as single points on those structures, scaled to their own lattices. They're at 0 K, with one defect in a small periodic cell. Each migration barrier counts from the lowest state in its own cell, so a boundary that binds the mover can have a higher one than the crystal and still carry more. A migration barrier leaves out the cost of forming the defect. Antisites weren't sought beside a guest, while one of the host's own defects stands for any small group that was found with that atom less or more. Too few measurements could be compared to pass or fail our migration barriers in conducting compounds. The mean error of r²SCAN was 1.56 eV for 3 loosely measured activation energies of guests in films of TiN (205% of their size, with all of ours too high). Such measurements disagree widely, and a film may have open gaps between its grains. "], "members": [{"member": "Σ3 (111)[1-10] symmetric tilt boundary", "note": "In the perfect crystal its lowest form is Si on Ni and what that has displaced, which in r²SCAN is 0.61 eV under the lowest listed one with no antisite. For the Si interstitial, in the perfect crystal: its lowest form has an atom on another element's site, and might come apart.", "r²SCAN": -3.97, "PBEsol": -3.66, "RPBE": -3.29}, {"member": "Σ11 (113)[1-10] symmetric tilt boundary", "note": "In the perfect crystal its lowest form is Si on Ni and what that has displaced, which in r²SCAN is 0.61 eV under the lowest listed one with no antisite. For the Si interstitial, in the perfect crystal: its lowest form has an atom on another element's site, and might come apart.", "r²SCAN": -3.46, "PBEsol": -3.06, "RPBE": -2.83}, {"member": "Σ5 (310)[001] symmetric tilt boundary", "note": "At the boundary its lowest form is Si on Ni and what that has displaced, which in r²SCAN is 0.69 eV under the lowest listed one with no antisite. In the perfect crystal its lowest form is Si on Ni and what that has displaced, which in r²SCAN is 0.61 eV under the lowest listed one with no antisite. For the Si interstitial, at the boundary: its lowest form has an atom on another element's site, and might come apart. For the Si interstitial, in the perfect crystal: its lowest form has an atom on another element's site, and might come apart.", "r²SCAN": -3.39, "PBEsol": -3.06, "RPBE": -2.87}, {"member": "Σ5 (210)[001] symmetric tilt boundary", "note": "In the perfect crystal its lowest form is Si on Ni and what that has displaced, which in r²SCAN is 0.61 eV under the lowest listed one with no antisite. For the Si interstitial, in the perfect crystal: its lowest form has an atom on another element's site, and might come apart.", "r²SCAN": -3.88, "PBEsol": -3.6, "RPBE": -3.37}], "agreement": {"margin": 0.05, "all methods": {"on_each_member's_sign": {"agree": 4, "disagree": 0}, "on_each_pair's_order": {"agree": 4, "disagree": 1, "too_close_to_tell": 1}}, "PBEsol against r²SCAN": {"on_each_member's_sign": {"agree": 4, "disagree": 0}, "on_each_pair's_order": {"agree": 5, "disagree": 0, "too_close_to_tell": 1}, "mean_difference": 0.33, "mean_absolute_difference_as_percent_of_the_mean_size": 9.0, "mean_absolute_difference_in_changes_between_members_as_percent_of_their_mean_size": 17.6}, "RPBE against r²SCAN": {"on_each_member's_sign": {"agree": 4, "disagree": 0}, "on_each_pair's_order": {"agree": 4, "disagree": 1, "too_close_to_tell": 1}, "mean_difference": 0.585, "mean_absolute_difference_as_percent_of_the_mean_size": 15.9, "mean_absolute_difference_in_changes_between_members_as_percent_of_their_mean_size": 28.7}}}, {"quantity": "migration barrier in the easiest direction less the perfect crystal's, in eV", "methods_and_checks": ["r²SCAN forms and saddles in the DFT code, from a learned potential's search, with the other methods as single points on those structures, scaled to their own lattices. They're at 0 K, with one defect in a small periodic cell. Each migration barrier counts from the lowest state in its own cell, so a boundary that binds the mover can have a higher one than the crystal and still carry more. A migration barrier leaves out the cost of forming the defect. Antisites weren't sought beside a guest, while one of the host's own defects stands for any small group that was found with that atom less or more. Too few measurements could be compared to pass or fail our migration barriers in conducting compounds. The mean error of r²SCAN was 1.56 eV for 3 loosely measured activation energies of guests in films of TiN (205% of their size, with all of ours too high). Such measurements disagree widely, and a film may have open gaps between its grains. "], "members": [{"member": "Σ3 (111)[1-10] symmetric tilt boundary", "note": "In the perfect crystal its lowest form is Si on Ni and what that has displaced, which in r²SCAN is 0.61 eV under the lowest listed one with no antisite. For the Si interstitial, in the perfect crystal: its lowest form has an atom on another element's site, and might come apart.", "r²SCAN": -0.08, "PBEsol": -0.19, "RPBE": -0.14}, {"member": "Σ11 (113)[1-10] symmetric tilt boundary", "note": "In the perfect crystal its lowest form is Si on Ni and what that has displaced, which in r²SCAN is 0.61 eV under the lowest listed one with no antisite. For the Si interstitial, in the perfect crystal: its lowest form has an atom on another element's site, and might come apart.", "r²SCAN": 0.07, "PBEsol": 0.37, "RPBE": 0.19}, {"member": "Σ5 (310)[001] symmetric tilt boundary", "note": "At the boundary its lowest form is Si on Ni and what that has displaced, which in r²SCAN is 0.69 eV under the lowest listed one with no antisite. In the perfect crystal its lowest form is Si on Ni and what that has displaced, which in r²SCAN is 0.61 eV under the lowest listed one with no antisite. For the Si interstitial, at the boundary: its lowest form has an atom on another element's site, and might come apart. For the Si interstitial, in the perfect crystal: its lowest form has an atom on another element's site, and might come apart.", "r²SCAN": 0.05, "PBEsol": -0.03, "RPBE": 0.12}, {"member": "Σ5 (210)[001] symmetric tilt boundary", "note": "In the perfect crystal its lowest form is Si on Ni and what that has displaced, which in r²SCAN is 0.61 eV under the lowest listed one with no antisite. For the Si interstitial, in the perfect crystal: its lowest form has an atom on another element's site, and might come apart.", "r²SCAN": -0.57, "PBEsol": -0.43, "RPBE": -0.39}], "agreement": {"margin": 0.05, "all methods": {"on_each_member's_sign": {"agree": 3, "disagree": 0, "too_close_to_tell": 1}, "on_each_pair's_order": {"agree": 5, "disagree": 0, "too_close_to_tell": 1}}, "PBEsol against r²SCAN": {"on_each_member's_sign": {"agree": 3, "disagree": 0, "too_close_to_tell": 1}, "on_each_pair's_order": {"agree": 5, "disagree": 0, "too_close_to_tell": 1}, "mean_difference": 0.0625, "mean_absolute_difference_as_percent_of_the_mean_size": 81.8, "mean_absolute_difference_in_changes_between_members_as_percent_of_their_mean_size": 70.7}, "RPBE against r²SCAN": {"on_each_member's_sign": {"agree": 3, "disagree": 0, "too_close_to_tell": 1}, "on_each_pair's_order": {"agree": 5, "disagree": 0, "too_close_to_tell": 1}, "mean_difference": 0.0775, "mean_absolute_difference_as_percent_of_the_mean_size": 55.8, "mean_absolute_difference_in_changes_between_members_as_percent_of_their_mean_size": 37.6}}}, {"quantity": "activation energy of that mover's dilute flux in the easiest direction less the perfect crystal's, in eV (with the segregation energy counted)", "methods_and_checks": ["r²SCAN forms and saddles in the DFT code, from a learned potential's search, with the other methods as single points on those structures, scaled to their own lattices. They're at 0 K, with one defect in a small periodic cell. Each migration barrier counts from the lowest state in its own cell, so a boundary that binds the mover can have a higher one than the crystal and still carry more. A migration barrier leaves out the cost of forming the defect. Antisites weren't sought beside a guest, while one of the host's own defects stands for any small group that was found with that atom less or more. Too few measurements could be compared to pass or fail our migration barriers in conducting compounds. The mean error of r²SCAN was 1.56 eV for 3 loosely measured activation energies of guests in films of TiN (205% of their size, with all of ours too high). Such measurements disagree widely, and a film may have open gaps between its grains. "], "members": [{"member": "Σ3 (111)[1-10] symmetric tilt boundary", "note": "In the perfect crystal its lowest form is Si on Ni and what that has displaced, which in r²SCAN is 0.61 eV under the lowest listed one with no antisite. For the Si interstitial, in the perfect crystal: its lowest form has an atom on another element's site, and might come apart.", "r²SCAN": -4.06, "PBEsol": -3.85, "RPBE": -3.43}, {"member": "Σ11 (113)[1-10] symmetric tilt boundary", "note": "In the perfect crystal its lowest form is Si on Ni and what that has displaced, which in r²SCAN is 0.61 eV under the lowest listed one with no antisite. For the Si interstitial, in the perfect crystal: its lowest form has an atom on another element's site, and might come apart.", "r²SCAN": -3.4, "PBEsol": -2.69, "RPBE": -2.64}, {"member": "Σ5 (310)[001] symmetric tilt boundary", "note": "At the boundary its lowest form is Si on Ni and what that has displaced, which in r²SCAN is 0.69 eV under the lowest listed one with no antisite. In the perfect crystal its lowest form is Si on Ni and what that has displaced, which in r²SCAN is 0.61 eV under the lowest listed one with no antisite. For the Si interstitial, at the boundary: its lowest form has an atom on another element's site, and might come apart. For the Si interstitial, in the perfect crystal: its lowest form has an atom on another element's site, and might come apart.", "r²SCAN": -3.34, "PBEsol": -3.1, "RPBE": -2.75}, {"member": "Σ5 (210)[001] symmetric tilt boundary", "note": "In the perfect crystal its lowest form is Si on Ni and what that has displaced, which in r²SCAN is 0.61 eV under the lowest listed one with no antisite. For the Si interstitial, in the perfect crystal: its lowest form has an atom on another element's site, and might come apart.", "r²SCAN": -4.45, "PBEsol": -4.03, "RPBE": -3.76}], "agreement": {"margin": 0.05, "all methods": {"on_each_member's_sign": {"agree": 4, "disagree": 0}, "on_each_pair's_order": {"agree": 5, "disagree": 1}}, "PBEsol against r²SCAN": {"on_each_member's_sign": {"agree": 4, "disagree": 0}, "on_each_pair's_order": {"agree": 5, "disagree": 1}, "mean_difference": 0.395, "mean_absolute_difference_as_percent_of_the_mean_size": 10.4, "mean_absolute_difference_in_changes_between_members_as_percent_of_their_mean_size": 42.1}, "RPBE against r²SCAN": {"on_each_member's_sign": {"agree": 4, "disagree": 0}, "on_each_pair's_order": {"agree": 5, "disagree": 1}, "mean_difference": 0.667, "mean_absolute_difference_as_percent_of_the_mean_size": 17.5, "mean_absolute_difference_in_changes_between_members_as_percent_of_their_mean_size": 14.3}}}]}